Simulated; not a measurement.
{"material": "Pnma SnS(100) on P4mm PbTiO₃(210)", "family": "junctions of semiconductors and insulators", "design": {"substrate": "PbTiO3", "film": "SnS", "fit": 1}, "method": "One abrupt interface between two stoichiometric slabs in vacuum, at 0 K, with the film strained to the substrate. Indices are on the axes of each space group's standard setting. Each crystal was relaxed beforehand in r²SCAN+rVV10 in VASP. The learned potential PET-MAD ranked its faces and endings, and with D3 chose the arrangement, and but for magnetic metals and some other magnets set the film's thinning and inner displacements and each slab's far face, which DFT holds as they are. r²SCAN+rVV10 in our DFT code (PAW, 480 eV, dipole correction) relaxed up to 6 Å on each side of the interface, and the same atoms of each slab alone, for up to three pairs of endings. The values are those of the pair with the highest work of separation less the cost of its two cuts, which is the potential's less what the bare slabs gain in DFT. Band edges are those of the unstrained bulk crystals in HSE06, plus any spin–orbit shift from r²SCAN in VASP, lined up by the atoms' potentials in each slab's middle, and followed to the interface along any field there.", "check_against_measurements": {"summary": "The valence offsets were compared with published measurements on 103 pairs, whatever face was measured, and the conduction offsets on 40, many of them derived from measured gaps. They were 0.91 and 0.93 eV off (root mean square). Half of the valence offsets were within 0.38 eV, but 19 missed by over 1 eV, and the worst by 3.9 eV. Sorted afterwards, those with a face that is said to be made neutral by a partly filled plane, or with a warning of a field, did no better than predicting no change, and those with a gap of over 6 eV were about 1.2 eV off. The work and the dipole are unchecked. About a fifth of the library was added after this comparison: most of its magnets, ordered alloys and semimetals, every crystal of over 24 atoms, and those with Pr, Nd or a noble gas.", "properties": {"valence offset": {"bar": "missed, with a mean error in a change of 0.92 eV, against a bar of 0.35 and 1.76 for predicting no change", "least_change_taken_as_resolved": "0.95 eV"}, "conduction offset": {"bar": "missed, with a mean error in a change of 0.70 eV, against a bar of 0.35 and 1.42 for predicting no change", "least_change_taken_as_resolved": "0.95 eV"}}}, "warnings": ["Nothing tests how far the two crystals would react in time, or whether this interface could be grown. Other faces, endings or oxygen contents can give very different values."], "substrate": {"formula": "PbTiO3", "space_group": "P4mm", "lattice_lengths_A": [3.895, 3.895, 4.133], "face": "(210)", "cells_in_the_ending": 1, "outer_planes_before_relaxing": "TiO₂, PbO at 0.9 Å, TiO₂ at 1.7 Å, PbO at 2.6 Å", "on_the_relaxed_bare_face": "each element's outermost atom lies at a depth of 0.0 Å for O, 0.5 Å for Ti and 1.1 Å for Pb", "hse06_gap_eV": 2.86, "r2scan_rvv10_gap_without_spin_orbit_coupling_eV": 2.0, "spin_orbit_coupling_included": true, "bare_ionisation_energy_eV": 6.0, "bare_electron_affinity_eV": 3.14}, "film": {"formula": "SnS", "space_group": "Pnma", "lattice_lengths_A": [11.164, 3.962, 4.426], "face": "(100)", "cells_in_the_ending": 1, "outer_planes_before_relaxing": "Sn, S at 0.3 Å, S at 2.6 Å, Sn at 2.9 Å", "on_the_relaxed_bare_face": "each element's outermost atom lies at a depth of 0.0 Å for Sn and 0.3 Å for S", "note": "The lattice lengths are the unstrained crystal's, and the bare levels the strained film's.", "hse06_gap_eV": 1.23, "r2scan_rvv10_gap_without_spin_orbit_coupling_eV": 1.05, "spin_orbit_coupling_included": true, "bare_ionisation_energy_eV": 4.76, "bare_electron_affinity_eV": 3.53}, "fit": "2 cells of SnS(100) on 1 of PbTiO₃(210), with [010] along [001], in 36.0 Å² and 87 atoms; the film is strained by +4.3% and −1.6% in the plane and −0.6% along its normal", "values": {"valence_offset_eV": 0.89, "conduction_offset_eV": -0.74, "work_of_separation_J_per_m2": 0.64, "shortest_distance_across_A": 2.65, "interface_dipole_eV": -0.34, "alignment": "straddling (type I), with the lower conduction edge in SnS and the higher valence edge in SnS"}, "standard_errors": {}, "definitions": {"valence_offset_eV": "The film's valence edge less the substrate's.", "conduction_offset_eV": "The film's conduction edge less the substrate's.", "work_of_separation_J_per_m2": "The energy to part the interface into two relaxed slabs, with the film still strained.", "shortest_distance_across_A": "The shortest distance between an atom of the substrate and one of the film.", "interface_dipole_eV": "How far joining raises the film's levels against the substrate's, from where a common vacuum level puts them."}, "search": ["the learned potential PET-MAD, with D3's dispersion, relaxed 32 placings of 2 pairs of endings, and has a work of separation of 0.66 J/m² for this one", "PbTiO₃ ends, before relaxing and in one cell of its face, in TiO₂, PbO at 0.9 Å, TiO₂ at 1.7 Å, PbO at 2.6 Å", "SnS ends, before relaxing and in one cell of its face, in Sn, S at 0.3 Å, S at 2.6 Å, Sn at 2.9 Å"], "other_endings": ["in the same DFT with PbTiO₃ ending in PbO, TiO₂ at 0.9 Å, PbO at 1.7 Å, TiO₂ at 2.6 Å, which ranks 0.12 J/m² behind: valence offset +2.01 eV, conduction offset +0.39 eV, dipole +0.69 eV and work of separation 0.52 J/m², with a bare ionisation energy of 6.09 eV for PbTiO₃ and Sn–O nearest across (its joined cell's furthest atom, of Pb, moved 0.41 Å)"], "bonding": "shortest distance across 2.65 Å (S–Ti, the film's atom first); contacts within 1.17 times their covalent radii and 0.7 Å of both atoms' shortest: S–Ti 2.8 per nm² at 2.65 Å", "structure": {"cell_A": [[4.133, 0.0, 0.0], [0.0, 8.71, 0.0], [0.0, 0.0, 53.76]], "symbols": "Pb O Ti O O Pb O Ti O O Pb O Ti O O Pb O Ti O O Pb O Ti O O Pb O Ti O O Pb O Ti O O Pb O Ti O O Pb O Ti O O Pb O Ti O O Pb O Ti O O Sn S S Sn Sn S S Sn Sn S S Sn Sn S S Sn Sn S S Sn Sn S S Sn Sn S S Sn Sn S S Sn", "substrate_atoms": 55, "positions_from_the_learned_potential_A": [[0.23, 5.2, 7.16], [2.49, 1.32, 6.76], [2.19, 2.6, 7.92], [0.37, 2.9, 7.8], [2.54, 7.06, 7.76], [3.99, 0.12, 7.95], [2.48, 4.51, 8.27], [2.27, 6.26, 9.38], [0.43, 6.03, 9.34], [2.52, 1.75, 9.5], [0.05, 3.52, 10.49], [2.51, 7.82, 10.41], [2.2, 0.83, 11.21], [0.45, 0.87, 11.26], [2.56, 5.17, 11.18], [0.02, 6.97, 12.08], [2.54, 2.61, 12.08], [2.23, 4.36, 12.95], [0.44, 4.36, 12.95], [2.54, 8.71, 12.95], [0.02, 1.74, 13.82], [2.54, 6.1, 13.82], [2.23, 7.84, 14.69], [0.44, 7.84, 14.69], [2.54, 3.48, 14.69], [0.02, 5.23, 15.56], [2.54, 0.87, 15.56], [2.23, 2.61, 16.43], [0.44, 2.61, 16.43], [2.54, 6.97, 16.43], [0.02, 0.0, 17.3], [2.54, 4.36, 17.3], [2.23, 6.1, 18.17], [0.44, 6.1, 18.17], [2.54, 1.74, 18.17], [0.02, 3.48, 19.05], [2.54, 7.84, 19.05], [2.23, 0.87, 19.92], [0.44, 0.87, 19.92], [2.54, 5.23, 19.92], [0.0, 6.99, 20.81], [2.56, 2.62, 20.83], [2.23, 4.38, 21.66], [0.47, 4.35, 21.7], [2.56, 0.04, 21.63], [0.04, 1.61, 22.44], [2.58, 6.1, 22.44], [2.21, 7.8, 23.51], [0.41, 7.79, 23.32], [2.53, 3.58, 23.53], [0.06, 5.46, 24.23], [2.46, 0.87, 24.27], [2.24, 2.49, 24.98], [0.48, 2.68, 25.22], [2.42, 6.81, 24.97], [2.52, 0.64, 47.0], [0.45, 2.36, 46.68], [2.52, 0.19, 44.46], [0.45, 2.85, 44.14], [2.52, 1.85, 41.44], [0.45, 4.54, 41.1], [2.52, 2.35, 38.87], [0.45, 4.02, 38.53], [2.52, 0.74, 35.89], [0.46, 2.41, 35.56], [2.52, 0.24, 33.32], [0.46, 2.92, 32.98], [2.5, 1.87, 30.26], [0.45, 4.54, 30.06], [2.53, 2.54, 27.59], [0.46, 4.25, 27.47], [2.52, 5.0, 47.0], [0.45, 6.71, 46.68], [2.52, 4.54, 44.46], [0.45, 7.2, 44.14], [2.52, 6.21, 41.44], [0.45, 0.18, 41.1], [2.52, 6.71, 38.87], [0.45, 8.38, 38.53], [2.52, 5.1, 35.89], [0.46, 6.77, 35.56], [2.52, 4.59, 33.32], [0.46, 7.28, 32.98], [2.52, 6.24, 30.41], [0.44, 0.23, 29.89], [2.52, 6.68, 27.89], [0.45, 8.31, 27.32]], "relaxed_positions_A": [[0.23, 5.2, 7.16], [2.49, 1.32, 6.76], [2.19, 2.6, 7.92], [0.37, 2.9, 7.8], [2.54, 7.06, 7.76], [3.99, 0.12, 7.95], [2.48, 4.51, 8.27], [2.27, 6.26, 9.38], [0.43, 6.03, 9.34], [2.52, 1.75, 9.5], [0.05, 3.52, 10.49], [2.51, 7.82, 10.41], [2.2, 0.83, 11.21], [0.45, 0.87, 11.26], [2.56, 5.17, 11.18], [0.02, 6.97, 12.08], [2.54, 2.61, 12.08], [2.23, 4.36, 12.95], [0.44, 4.36, 12.95], [2.54, 8.71, 12.95], [0.02, 1.74, 13.82], [2.54, 6.1, 13.82], [2.23, 7.84, 14.69], [0.44, 7.84, 14.69], [2.54, 3.48, 14.69], [0.02, 5.23, 15.56], [2.54, 0.87, 15.56], [2.23, 2.61, 16.43], [0.44, 2.61, 16.43], [2.54, 6.97, 16.43], [0.02, 0.0, 17.3], [2.54, 4.36, 17.3], [2.23, 6.1, 18.17], [0.44, 6.1, 18.17], [2.54, 1.74, 18.17], [0.02, 3.48, 19.05], [2.54, 7.84, 19.05], [2.23, 0.87, 19.92], [0.44, 0.87, 19.92], [2.54, 5.23, 19.92], [0.01, 7.0, 20.8], [2.56, 2.62, 20.83], [2.24, 4.38, 21.65], [0.46, 4.36, 21.71], [2.55, 0.05, 21.63], [0.05, 1.62, 22.44], [2.56, 6.11, 22.44], [2.22, 7.79, 23.51], [0.4, 7.79, 23.32], [2.52, 3.58, 23.54], [0.09, 5.47, 24.22], [2.46, 0.88, 24.27], [2.25, 2.48, 24.98], [0.49, 2.7, 25.26], [2.41, 6.78, 24.96], [2.52, 0.71, 46.98], [0.46, 2.42, 46.65], [2.52, 0.25, 44.43], [0.45, 2.91, 44.11], [2.52, 1.91, 41.42], [0.45, 4.6, 41.08], [2.52, 2.42, 38.85], [0.45, 4.09, 38.51], [2.52, 0.8, 35.87], [0.46, 2.48, 35.53], [2.52, 0.3, 33.29], [0.46, 2.99, 32.96], [2.52, 1.92, 30.26], [0.46, 4.58, 30.05], [2.54, 2.57, 27.61], [0.46, 4.27, 27.43], [2.52, 5.06, 46.98], [0.46, 6.78, 46.65], [2.52, 4.61, 44.43], [0.45, 7.27, 44.11], [2.52, 6.27, 41.42], [0.45, 0.24, 41.08], [2.52, 6.77, 38.85], [0.45, 8.44, 38.51], [2.52, 5.16, 35.87], [0.46, 6.83, 35.53], [2.52, 4.66, 33.29], [0.46, 7.34, 32.96], [2.53, 6.27, 30.42], [0.46, 0.28, 29.86], [2.53, 6.74, 27.91], [0.47, 8.33, 27.3]], "largest_force_eV_per_A": 0.019}, "run_times": ["structure search with the learned potential PET-MAD and D3 (87 atoms): 209 s on 16 vCPUs (AMD EPYC).", "r²SCAN+rVV10 potentials and edges of a bulk crystal in our DFT code, 2 runs (5 to 8 atoms): 4 to 8 s each on 16 vCPUs (AMD EPYC, Intel Xeon).", "HSE06 band edges of a bulk crystal in our DFT code, 2 runs (5 to 8 atoms): 10 to 20 s each on 16 vCPUs (AMD EPYC, Intel Xeon).", "r²SCAN+rVV10 relaxation of a slab in our DFT code, 5 runs (32 to 87 atoms): 43 to 252 s each on 16 vCPUs (AMD EPYC).", "r²SCAN+rVV10 single point of a slab in our DFT code, 5 runs (32 to 87 atoms): 39 to 142 s each on 16 vCPUs (AMD EPYC, Intel Xeon)."]}